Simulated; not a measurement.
{"reaction": "Sn(CH3)4 + O → Sn(CH2)(CH3)3 + OH", "what": "Abstraction in the gas: O takes H from C.", "about": "One reaction of two uncharged molecules in the gas. The first is a precursor for atomic layer or chemical vapour deposition, a fragment of one or the product of its earlier exchanges, and the other a co-reactant, etchant, by-product or radical that it may meet. Such reactions run where doses overlap, and are only analogues of those on a surface. The reaction was listed by rule, so the same pair may react faster in another way, and its molecules may never have been made. Each is taken as a monomer, though some, such as BH3 and many of Al's, dimerise. Formulas show which atoms are joined, and no multiple bonds.", "method": {"program": "PySCF 2.15.1, in Gaussian basis sets with density fitting. Elements beyond Kr have scalar-relativistic core potentials, and lighter ones no relativity.", "search": "The learned potential OrbMol-v2 searched each molecule's shapes, conformers and spins. It sought the path from random guesses with the bonds half made, and by drawing the free molecules together, and followed each saddle down on both sides. Isomers of one complex are taken to interconvert freely.", "structures": "The lowest few forms of each molecule and the lowest path's saddles were relaxed in ωB97X-D3(BJ), in def2-TZVP with def2-SVP on C and H. So were that path's intermediates, and the reactants' complex and the deepest one where the potential binds them by over 34 kJ/mol, in one whole spin. That functional also gave the harmonic vibrations (by finite differences), the dipoles, the Mayer bond orders and the Hirshfeld charges, whose free atoms are spherical, spin-restricted Hartree–Fock ones.", "energies": "Single points on those structures in def2-TZVPD, with no counterpoise correction. ωB97M-V is the main method, and each molecule has the spin that is lowest in it. Open shells are unrestricted, and so is a singlet saddle, pair's complex or molecule with a partly filled d shell, where ωB97X-D3(BJ) finds that lower. Those states were tested for stability only in that functional, from which the others start. The d⁰ molecules of Cr, Ru and Os were tested too, unless a doubt says otherwise, but are taken as open shells only where all four functionals prefer that by 8 kJ/mol or more, since exact exchange favours it. Other singlet molecules are restricted and untested. r²SCAN has no exact exchange, and usually puts barriers too low. Spin–orbit coupling is left out, but for the levels of free O, OH and halogen atoms, which are from separate first-order PBE0 runs in our DFT code.", "CCSD(T)": "On restricted Hartree–Fock orbitals with a frozen core, in def2-TZVPP, plus MP2's change on going to def2-QZVPP. It isn't extrapolated to a complete basis. Transition metals' outer s and p shells, and the d shells of Ga to Br and In to I, are correlated in these valence bases with no counterpoise correction, which overbinds their saddles and complexes (by up to 26 kJ/mol, or 39%, in a few tests in MP2).", "thermal_terms": "Ideal gases at 1 bar, of rigid rotors with unscaled harmonic vibrations, each in one conformer. The entropy of modes under about 100 cm⁻¹ is damped by Grimme's formula. All the methods share these terms.", "rates": "Transition-state theory from the free reactants over each saddle, with Eckart's tunnelling. That is in series with their meeting, as hard spheres 5 Å across, and with the products' parting, by detailed balance with such a meeting (or for a single product, with its falling apart at kT/h). They're forward rates, in the limit of high pressure, with any complex in a steady state. An error of 10 kJ/mol changes one eightfold at 300 °C. The shared entropies' error can be tenfold too, and isn't in the spread."}, "known_errors": ["Against measurements on small molecules, ωB97M-V missed three of our five marks. Its reaction enthalpies are off by 7 kJ/mol on average (8%) in 27 cases with no transition metal, which passed, and by 20 (24%) in 14 with one, which missed. Its 16 rates of abstraction are off threefold on average, which passed. Its 12 other rates are off twentyfold, and their changes between like cases by 106%, which missed. The worst are its only two of transition metals: Ti(NMe2)4 with NH3 is ten million times too slow, for no known reason, and Fe(CO)4 with H2, which changes spin, 20,000 times too fast. Its 20 activation energies are off by 7 kJ/mol (42%), which missed. In that order CCSD(T), which lacks that Ti case, is off by 6%, 16%, elevenfold, eightfold and 21%. Four more cases have no calculated rate. Nearly all the rates are of silanes and germanes, and none is of Mo, W, Ru, Rh or Ir, nor of an exchange between centres, a silylation, an addition to an oxo or a transfer of O.", "In 47 random cases with a rate, most of them small, a separate search from other random starts gave one over ten times higher in 1 (2%), by 300,000 times, and over ten times lower in 2.", "DFT refines only the potential's lowest saddle for a stage, unless that fails. "], "molecules": {"Sn(CH3)4": {"spin": "singlet", "reacting_bonds": ["C–H 1.10 Å, order 0.95"], "charges_e": ["Sn +0.52", "C -0.26"], "dipole_D": 0.0, "symmetry_number": 12}, "O": {"spin": "triplet", "dipole_D": 0.0, "symmetry_number": 1}, "Sn(CH2)(CH3)3": {"spin": "doublet", "charges_e": ["Sn +0.51"], "dipole_D": 0.2, "symmetry_number": 1}, "OH": {"spin": "doublet", "reacting_bonds": ["O–H 0.98 Å, order 0.99"], "charges_e": ["O -0.17"], "dipole_D": 1.75, "symmetry_number": 1}}, "reaction_enthalpy_at_298_K_kJ_mol": {"ωB97M-V": 0.0, "PW6B95-D3(BJ)": 1.3, "PBE0-D3(BJ)": -6.4, "r²SCAN-D4": -24.9, "CCSD(T)": 2.6, "range": "27.5 kJ/mol, of values near zero", "signs": "differ"}, "of_which_zero_point_kJ_mol": -14.3, "reaction_entropy_at_298_K_J_mol_K": 56.9, "ωB97M-V_reaction_free_energy_at_1_bar_kJ_mol": {"100 °C": -21.2, "200 °C": -26.9, "300 °C": -32.8, "400 °C": -38.6}, "paths": [{"whole_spin": "triplet", "tries": 176, "path": "The lowest found. A lower one may exist.", "stages": [{"imaginary_mode_cm-1": "1488i", "enthalpy_over_the_free_reactants_at_298_K_kJ_mol": {"ωB97M-V": 16.3, "PW6B95-D3(BJ)": 6.8, "PBE0-D3(BJ)": -1.9, "r²SCAN-D4": -23.8, "CCSD(T)": 28.3, "range": "52.1 kJ/mol, 338% of their mean size", "signs": "differ"}, "of_which_zero_point_kJ_mol": -15.7, "entropy_at_298_K_J_mol_K": -100.1, "parting": ["C–H 1.29 Å, order 0.56"], "forming": ["O–H 1.24 Å, order 0.48"], "charge_on_the_first_reactants_atoms_e": 0.15, "spin_on_them": 0.56, "structure_Å": "Sn 0.00 0.00 0.00; C -0.59 1.84 -0.90; H -0.99 1.67 -1.91; H 0.27 2.52 -0.99; H -1.36 2.34 -0.30; C -1.64 -1.35 0.10; H -1.30 -2.32 0.52; H -2.06 -1.54 -0.90; H -2.44 -0.95 0.74; C 0.85 0.33 1.92; H 1.21 -0.63 2.34; H 1.70 1.02 1.86; H 0.10 0.75 2.61; C 1.51 -0.91 -1.22; H 1.21 -1.28 -2.21; H 2.49 -0.42 -1.26; H 1.74 -1.98 -0.55; O 1.96 -3.02 0.09"}], "lowest_complexes_found": [{"what": "the reactants' complex", "enthalpy_over_the_free_reactants_at_298_K_kJ_mol": {"ωB97M-V": -3.2, "PW6B95-D3(BJ)": -4.5, "PBE0-D3(BJ)": -3.0, "r²SCAN-D4": -4.7, "range": "1.7 kJ/mol, of values near zero", "signs": "agree"}, "entropy_at_298_K_J_mol_K": -78.7, "parting": ["C–H 1.10 Å, order 0.95"], "forming": ["O–H 2.56 Å, order 0.00"], "charge_on_the_first_reactants_atoms_e": -0.04, "spin_on_them": 0.04}]}], "rates": {"°C": [100, 200, 300, 400], "log10_rate_constant_cm3_per_molecule_and_s": {"ωB97M-V": [-13.4, -13.0, -12.6, -12.4], "PW6B95-D3(BJ)": [-12.1, -11.9, -11.8, -11.6], "PBE0-D3(BJ)": [-11.4, -11.3, -11.2, -11.2], "r²SCAN-D4": [-9.3, -9.4, -9.5, -9.6], "CCSD(T)": [-15.0, -14.3, -13.7, -13.3], "range": [5.7, 4.9, 4.2, 3.7]}, "ωB97M-V_log10_chance_per_collision": [-4.1, -3.8, -3.5, -3.3], "ωB97M-V_limited_at_300_°C_by": "a saddle", "ωB97M-V_tunnelling_factor_at_the_highest_saddle": [3.9, 2.4, 1.9, 1.6]}, "run_times": ["search over shapes, conformers and spins, with the learned potential OrbMol-v2, 3 runs (2 to 17 atoms): 9 to 54 s each on 4 vCPUs (AMD EPYC, Intel Xeon).", "ωB97X-D3(BJ) relaxations and vibrations, and single points in four functionals, in PySCF, 2 runs (16 to 17 atoms): 384 to 560 s each on 8 vCPUs (AMD EPYC).", "ωB97X-D3(BJ) relaxations and vibrations, and single points in four functionals, in PySCF, 2 runs (1 to 2 atoms): 5 to 7 s each on 4 vCPUs (AMD EPYC).", "search for a reaction's path, with the learned potential OrbMol-v2, 2 runs (18 atoms): 312 to 402 s each on 16 vCPUs (AMD EPYC).", "ωB97X-D3(BJ) saddle search and vibrations, and single points in four functionals, in PySCF (18 atoms): 4,176 s on 8 vCPUs (Intel Xeon).", "ωB97X-D3(BJ) relaxation of a complex, its vibrations, and single points in four functionals, in PySCF (18 atoms): 1,043 s on 8 vCPUs (AMD EPYC).", "CCSD(T) in a triple-zeta basis, and MP2 in that and a quadruple-zeta one, in PySCF, 2 runs (16 to 18 atoms): 10,534 to 12,489 s each on 32 vCPUs (Intel Xeon).", "CCSD(T) in a triple-zeta basis, and MP2 in that and a quadruple-zeta one, in PySCF (17 atoms): 1,463 s on 16 vCPUs (AMD EPYC).", "CCSD(T) in a triple-zeta basis, and MP2 in that and a quadruple-zeta one, in PySCF, 2 runs (1 to 2 atoms): 5 s each on 4 vCPUs (AMD EPYC)."]}